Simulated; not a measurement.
{"film": "amorphous In–Ga–Zn oxide (In:Ga:Zn = 10:1:1)", "defect": "an oxygen vacancy", "series": "Oxygen vacancies in amorphous In–Ga–Zn oxide (In:Ga:Zn = 10:1:1), from site to site", "method": "Plane-wave PAW DFT in our DFT code, at the one k-point (¼, ¼, ¼) and at the film's own fixed lattice. r²SCAN found the structures, with the middle of a smooth cutoff at 330 eV in the searches and then at 540 eV. HSE06, DD-PBE0 and HISS are single points at those structures, at 510 eV. DD-PBE0 has 1/ε∞ = 0.25 of exact exchange, by the film's calculated ε∞, and HISS is a double range-separated hybrid. An even number of electrons was relaxed without spin, and then tested for a lower magnetic state in r²SCAN, but in the hybrids only at saddles with a narrow gap. \"HSE06, relaxed\" is no single point, but has each structure converged again in HSE06. At each charge DFT relaxed starting structures about the site, and for a full shell that stayed there a learned potential proposed more. The lowest form at the site was taken, which needn't be the lowest in the cell. Where hops were searched, it then settled, step by step, into any lower minimum that it reaches with its electrons kept, either over less than 0.2 eV or, if that minimum is no hop away, by a way no higher than its lowest hop. Values are for the settled form unless they say otherwise. A vacancy lies at that O site of the perfect film which is left over when all O are matched to those by the least movement, so it can move while trapped electrons stay on some of the same metals. An ionised one often settles at another site, and its main level then includes that move. Annealing, which wasn't done, would let an ionised one find lower sites and the glass close up further about it, and so raise its levels. A hop moves an O or H by over 1.5 Å to another site, or changes what an H is bonded to. It keeps any trapped electrons at every minimum and saddle on its way, and in r²SCAN has a barrier back of at least 0.15 eV. Its barrier is r²SCAN's highest saddle over the start, with no zero-point energy or correction for images. Where it has several, those within 0.1 eV of that one were tested too, and some lower ones, as where its prefactor is large. Its rate adds the waiting time over any of them that lengthens the wait by a quarter or more in some method. An untested one may still be the slowest. A rate is along that one way, and counts no time in any minimum but the start. A hop's end may fall further. A single hop may be undone, so these aren't the activation energies of diffusion. Climbing-image nudged elastic bands (NEBs) ran towards the likeliest neighbouring minima. A saddle was sought at each hump, and any that converged was relaxed down both sides, until saddles, or NEBs with no hump, joined the two ends, or a few rounds had run. The lowest hops found are given, with each sort of end in turn. Rates are from harmonic transition-state theory with quantum modes and no thermal expansion, times Skodje and Truhlar's tunnelling factor for a parabolic barrier. A prefactor is one saddle's rate divided by exp(−barrier/kT), so it includes the zero-point energy, which the barrier leaves out. Every method's rate has r²SCAN's prefactor, in which any other mode within 15 cm⁻¹ of zero counts as 15. The modes are the whole cell's, at the lower cutoff. Structures and charges are r²SCAN's. In, Ga and Zn count as bonded to O within 2.65, 2.35 and 2.5 Å, and to H within 2.45, 2.2 and 2.25. A bond to O is broken or made if it passes that by 0.15 Å on both sides. Coordinates are in Å from the O, the vacant site, the H or the middle of two H.", "film's_making": "The film is modelled by 7 cubic, periodic and stoichiometric cells of 177 atoms, with no surface and no hydrogen of their own. A learned potential cooled each from a melt, at 30 K/ps from 1,900 to 700 K, at no pressure. Most compositions were cooled more slowly, but those like this one then tend to crystallise. 1 more of this film's cells was dropped for beginning to crystallise. r²SCAN relaxed the cells to zero pressure, though a cube keeps a shear stress of about 1 GPa, and aged them: it put a vacancy (neutral, and +2) or a proton at each O, or a hydride beside each metal atom, relaxed, undid that and relaxed again, and kept any form that was over 0.04 eV lower with no O–O or metal–metal bond. A wider search can still find lower ones. A sputtered or ALD film isn't made so, and its structure may differ.", "known_errors": "At 34 sites r²SCAN's search was repeated with twice the effort and another seed. Of their 50 lowest barriers, 37 stayed within 0.05 eV. The rest moved by a median of 24%, and three several-fold, mostly as the defect began in another form. At the full cutoff and with opposite finite differences, 12 hops' r²SCAN prefactors moved by 0.08 of a decade (root mean square; 20%), but the harmonic approximation itself wasn't tested. Converged again in cells eight times as large, in r²SCAN at the lower cutoff, 61 barriers moved by 0.10 eV (root mean square; 12% of their mean), and most where the defect rearranges the film widely. Nine more had saddles whose filled level lay over r²SCAN's conduction edge or within 0.3 eV of it, and at least four of those ionised. Even with their electrons kept at the defect, the nine fell by 25% on average (17% in HSE06 at those structures), and two by over 75%. At the same structures, 31 r²SCAN barriers differed in VASP by 0.05 eV (root mean square; 6%). Against the RPA at the same structures, 36 barriers of defects with H were on average 12% lower in r²SCAN, and 7 to 8% in HSE06 and DD-PBE0, while HISS's scattered by 12%. For 24 of bare vacancies, the root mean square difference was 5% in HSE06 and DD-PBE0, 10% in r²SCAN and 14% in HISS. ", "lab_check": "We found no measured barrier or rate that is known to be this defect's, so these values are unchecked. Models of films' anneals and transistors' drift that were built on like calculations have missed their tests against measurements.", "cell": {"atoms": "In60 Ga6 Zn6 O105", "side_Å": 13.31, "film's_density_g/cm³": 6.57}, "site": "cell 6, site 125 (In4), an O that was chosen at random, apart from its cell's others", "charges": [{"charge": "+2", "start": {"vacant_O_site_in_the_perfect_film": {"its_metals_(and_how_many_O_each_has)": "In at 2.10 Å (5 O), In at 2.16 Å (6 O), In at 2.18 Å (5 O), In at 2.27 Å (5 O)", "Bader_charge_e": -1.3, "electron's_potential_energy_over_the_mean_at_O_eV": -0.26}}, "search": "11 relaxations at neighbouring places, 36 NEBs and 34 saddles", "hops": [{"hop": "the vacancy moves", "saddles_on_the_way": 4, "at_the_highest": "a rearrangement on the way", "film's_change": {"furthest_move": "O by 1.58 Å", "move_over_0.5_Å": "9 O, 4 In and 1 Zn", "bonds_broken": "10 In–O, 1 Ga–O and 1 Zn–O", "bonds_made": "10 In–O and 3 Zn–O"}, "saddle": {"its_unstable_mode_moves_most": "O", "moving_O's_metals": "In at 2.09 Å (5 O), In at 2.30 Å (6 O), In at 2.30 Å (6 O)", "atoms_within_3.5_Å_of_the_moving_O_xyz": "O 0.00 0.00 0.00; In 0.52 1.86 0.79; In -0.98 -1.70 -1.20; In 1.79 0.19 -1.44; In 0.15 -1.83 2.10; O 1.01 -1.64 -2.03; In -2.22 1.38 -1.09; O -1.29 -2.49 0.74; O 1.32 2.29 -1.28; O 2.93 0.55 0.31; O -1.70 -0.14 -2.48; O -0.68 1.69 2.51; O -1.04 2.96 -0.12; O 2.17 -2.19 1.17; O -3.26 0.76 0.57", "imaginary_wavenumber_cm⁻¹": 98}, "end": {"metals_about_the_emptied_site": "In4"}, "end_over_the_start_eV": {"r²SCAN": -0.18, "HSE06": -0.33, "DD-PBE0": -0.33, "HISS": -0.47, "HSE06, relaxed": -0.37}, "barrier_eV": {"r²SCAN": 0.41, "HSE06": 0.31, "DD-PBE0": 0.31, "HISS": 0.26, "HSE06, relaxed": 0.29}, "barrier's_range_across_methods": {"eV": 0.15, "percent_of_their_mean": 49}, "zero-point_change_eV": 0.0, "other_saddles_that_slow_it": [{"over_r²SCAN's_highest_eV": {"r²SCAN": -0.06, "HSE06": -0.09, "DD-PBE0": -0.09, "HISS": -0.12}, "imaginary_wavenumber_cm⁻¹": 70, "zero-point_change_eV": 0.0, "prefactor_THz": {"100 °C": 62.0, "250 °C": 71.0, "400 °C": 75.0}}, {"over_r²SCAN's_highest_eV": {"r²SCAN": -0.09, "HSE06": 0.06, "DD-PBE0": 0.06, "HISS": 0.19}, "imaginary_wavenumber_cm⁻¹": 101, "zero-point_change_eV": -0.04, "prefactor_THz": {"100 °C": 280.0, "250 °C": 260.0, "400 °C": 250.0}}], "rates": {"100 °C": {"prefactor_THz": 81.0, "log10_of_the_rate_per_second": {"r²SCAN": 8.2, "HSE06": 9.3, "DD-PBE0": 9.3, "HISS": 8.4, "HSE06, relaxed": 9.6}, "range_in_decades": 1.3}, "250 °C": {"prefactor_THz": 91.0, "log10_of_the_rate_per_second": {"r²SCAN": 9.8, "HSE06": 10.6, "DD-PBE0": 10.6, "HISS": 10.1, "HSE06, relaxed": 10.8}, "range_in_decades": 1.0}, "400 °C": {"prefactor_THz": 95.0, "log10_of_the_rate_per_second": {"r²SCAN": 10.7, "HSE06": 11.3, "DD-PBE0": 11.3, "HISS": 11.0, "HSE06, relaxed": 11.5}, "range_in_decades": 0.8}}, "notes": ["Its rates count the other saddles given too, while the barrier and the prefactor beside them are those of r²SCAN's highest alone. A height over it is from single points at both saddles, as the search left them, with spin tested only at a narrow gap. Relaxed HSE06 takes HSE06's."]}, {"hop": "the vacancy moves", "saddles_on_the_way": 2, "at_the_highest": "a rearrangement on the way", "film's_change": {"furthest_move": "O by 1.64 Å", "move_over_0.5_Å": "9 O and 4 In", "bonds_broken": "8 In–O and 1 Zn–O", "bonds_made": "13 In–O and 2 Zn–O"}, "saddle": {"its_unstable_mode_moves_most": "In", "moving_O's_metals": "In at 2.05 Å (5 O), In at 2.15 Å (6 O), In at 2.22 Å (6 O)", "atoms_within_3.5_Å_of_the_moving_O_xyz": "O 0.00 0.00 0.00; In -0.72 -1.29 1.42; In -0.72 1.48 -1.37; In 1.75 -0.81 -1.10; O 1.62 1.32 -1.61; In -0.08 1.93 2.07; O -1.23 2.74 0.53; O -0.89 0.29 2.91; O -1.86 -0.44 -2.39; O -1.45 -2.83 0.09; O 0.57 -1.59 -2.72; O 3.21 -0.13 0.35; O 0.89 -2.22 2.28; O 1.48 2.84 1.01; In -1.26 -2.47 -1.99", "imaginary_wavenumber_cm⁻¹": 62}, "end": {"metals_about_the_emptied_site": "In3Zn"}, "end_over_the_start_eV": {"r²SCAN": 0.64, "HSE06": 0.74, "DD-PBE0": 0.73, "HISS": 0.95, "HSE06, relaxed": 0.74}, "barrier_eV": {"r²SCAN": 0.83, "HSE06": 0.95, "DD-PBE0": 0.94, "HISS": 1.18, "HSE06, relaxed": 0.9}, "barrier's_range_across_methods": {"eV": 0.34, "percent_of_their_mean": 36}, "zero-point_change_eV": -0.06, "other_saddles_that_slow_it": [{"over_r²SCAN's_highest_eV": {"r²SCAN": -0.06, "HSE06": -0.03, "DD-PBE0": -0.03, "HISS": 0.0}, "imaginary_wavenumber_cm⁻¹": 45, "zero-point_change_eV": -0.07, "prefactor_THz": {"100 °C": 440.0, "250 °C": 360.0, "400 °C": 330.0}}], "rates": {"100 °C": {"prefactor_THz": 1400.0, "log10_of_the_rate_per_second": {"r²SCAN": 3.7, "HSE06": 2.0, "DD-PBE0": 2.0, "HISS": -1.4, "HSE06, relaxed": 2.6}, "range_in_decades": 5.1}, "250 °C": {"prefactor_THz": 1200.0, "log10_of_the_rate_per_second": {"r²SCAN": 6.8, "HSE06": 5.5, "DD-PBE0": 5.6, "HISS": 3.1, "HSE06, relaxed": 6.0}, "range_in_decades": 3.7}, "400 °C": {"prefactor_THz": 1100.0, "log10_of_the_rate_per_second": {"r²SCAN": 8.5, "HSE06": 7.5, "DD-PBE0": 7.5, "HISS": 5.6, "HSE06, relaxed": 7.8}, "range_in_decades": 2.9}}, "notes": ["Its prefactor is unusually large, as the modes are much softer at the saddle. The harmonic rate may be too high.", "Its rates count the other saddle given too, while the barrier and the prefactor beside them are those of r²SCAN's highest alone. A height over it is from single points at both saddles, as the search left them, with spin tested only at a narrow gap. Relaxed HSE06 takes HSE06's."]}, {"hop": "the vacancy moves", "saddles_on_the_way": 5, "film's_change": {"furthest_move": "O by 3.41 Å", "move_over_0.5_Å": "15 O and 7 In", "bonds_broken": "15 In–O and 2 Zn–O", "bonds_made": "15 In–O and 4 Zn–O"}, "saddle": {"its_unstable_mode_moves_most": "O", "moving_O's_metals": "In at 1.99 Å (5 O), In at 2.07 Å (5 O), In at 2.18 Å (5 O)", "atoms_within_3.5_Å_of_the_moving_O_xyz": "O 0.00 0.00 0.00; In -1.72 0.97 0.24; In 0.58 -1.29 1.51; In 1.84 0.15 -1.15; O 1.94 -1.67 -0.12; O 0.48 0.95 -2.45; O -1.59 -1.61 1.70; O -0.91 1.69 2.16; O 2.53 1.66 0.18; O -2.17 1.10 -1.90; In 1.47 1.95 2.01; In -1.15 -0.50 -2.93; O 1.28 0.03 3.03; In -1.91 -2.69 -0.21; O -0.93 -2.43 -2.11", "imaginary_wavenumber_cm⁻¹": 105}, "end": {"metals_about_the_emptied_site": "In4"}, "end_over_the_start_eV": {"r²SCAN": 0.22, "HSE06": 0.07, "DD-PBE0": 0.07, "HISS": 0.02, "HSE06, relaxed": 0.09}, "barrier_eV": {"r²SCAN": 1.24, "HSE06": 1.21, "DD-PBE0": 1.21, "HISS": 1.34, "HSE06, relaxed": 1.21}, "barrier's_range_across_methods": {"eV": 0.13, "percent_of_their_mean": 11}, "zero-point_change_eV": -0.03, "rates": {"100 °C": {"prefactor_THz": 200.0, "log10_of_the_rate_per_second": {"r²SCAN": -2.5, "HSE06": -2.0, "DD-PBE0": -2.1, "HISS": -3.8, "HSE06, relaxed": -2.1}, "range_in_decades": 1.8}, "250 °C": {"prefactor_THz": 210.0, "log10_of_the_rate_per_second": {"r²SCAN": 2.4, "HSE06": 2.7, "DD-PBE0": 2.6, "HISS": 1.4, "HSE06, relaxed": 2.6}, "range_in_decades": 1.3}, "400 °C": {"prefactor_THz": 210.0, "log10_of_the_rate_per_second": {"r²SCAN": 5.0, "HSE06": 5.3, "DD-PBE0": 5.2, "HISS": 4.3, "HSE06, relaxed": 5.2}, "range_in_decades": 1.0}}}]}, {"charge": "0", "start": {"vacant_O_site_in_the_perfect_film": {"its_metals_(and_how_many_O_each_has)": "In at 2.10 Å (5 O), In at 2.16 Å (6 O), In at 2.18 Å (5 O), In at 2.27 Å (5 O)", "Bader_charge_e": -1.3, "electron's_potential_energy_over_the_mean_at_O_eV": -0.26}, "trapped_electrons": {"of_the_highest_filled_level": "In with 3 O has 19% (and gains 0.74 e), In with 4 O has 6% (and gains 0.24 e), In with 5 O has 6% (and gains 0.19 e)", "closest_of_those_metals": "In–In at 2.92 Å, against 3.42 in the perfect film"}}, "search": "12 relaxations at neighbouring places, 13 NEBs and 17 saddles", "ionising": "It can give electrons to the conduction band. In r²SCAN the lowest such way found has its top 0.13 eV over the start. That is only an upper bound, and has no rate, since the band lies well over its true edge at this k-point.", "hops": "None with a converged saddle and its electrons trapped all the way was found within about 3.5 eV, which doesn't show that there is none."}], "note_on_the_runs": "A run of rough relaxations has up to four, with the time of all and the steps of the longest.", "run_times": ["rough r²SCAN relaxations of a search, in our DFT code, 6 runs (176 atoms): 206 to 766 s each on 8 vCPUs (AMD EPYC, Intel Xeon).", "rough r²SCAN bands, with their saddles and descents, in our DFT code, 49 runs (176 atoms): 104 to 1,953 s each on 8 vCPUs (AMD EPYC, Intel Xeon).", "r²SCAN saddle search and single point, in our DFT code, 4 runs (176 atoms): 254 to 1,008 s each on 8 vCPUs (AMD EPYC, Intel Xeon).", "single points in HSE06, DD-PBE0, HISS, with the search for lower states, in our DFT code, 6 runs (176 atoms): 43 to 56 s each on one H100.", "HSE06 saddle search and single point, in our DFT code, 3 runs (176 atoms): 35 to 42 s each on one H100.", "r²SCAN relaxation and single point, in our DFT code, 3 runs (176 atoms): 184 to 631 s each on 8 vCPUs (AMD EPYC, Intel Xeon).", "HSE06 relaxation and single point, in our DFT code, 3 runs (176 atoms): 25 to 28 s each on one H100.", "the whole cell's rough r²SCAN force constants, by finite differences, in our DFT code, 8 runs (176 atoms): 221 to 260 s each on one H100.", "single points in r²SCAN, HSE06, DD-PBE0, HISS, with the search for lower states, in our DFT code, 6 runs (176 atoms): 42 to 77 s each on one H100."]}